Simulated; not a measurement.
{"series": "Competing phases: perovskite CaTiO₃ with n times 1 La for Ca and 1 Sc for Ti, with its cations in a quasi-random order, stress-free", "what_changes": "the share", "about": "These values are gathered from the members' own records, and the series may have further members that aren't given here. A pair of members is compared in the methods that have both. The methods disagree on it if two put it in opposite orders, each by more than any stated margin, and it's otherwise too close to tell if one is within that margin. Signs are counted likewise. A percentage is null where the mean size is within the margin. Agreement between methods doesn't show that they're right.", "quantities": [{"quantity": "its energy over the compounds into which it could split, in meV per formula unit", "methods_and_checks": ["DFT in VASP at 0 K, in small ordered cells, from structures that the learned potential PET-MAD proposed. Each functional has its own relaxations, but for HSE06, which is on the r²SCAN+rVV10 structures. For such cells it has no check against measurements. A doped cell is one arrangement in one shape of cell, either of which can decide the sign of a change."], "members": [{"member": "n = 1 in 8 formula units, Ca₇LaTi₇ScO₂₄", "r²SCAN+rVV10": 30.5, "PBEsol": 23.7, "LDA": 30.4, "HSE06": 21.1}, {"member": "n = 2 in 8 formula units, Ca₆La₂Ti₆Sc₂O₂₄", "note": "As the cell repeats, its added La and Sc atoms form endless rows of sites under 4 Å apart. ", "r²SCAN+rVV10": 70.5, "PBEsol": 57.5, "LDA": 69.7, "HSE06": 61.7}, {"member": "n = 4 in 8 formula units, Ca₄La₄Ti₄Sc₄O₂₄", "note": "As the cell repeats, its added La and Sc atoms form an endless network of sites under 4 Å apart. ", "r²SCAN+rVV10": 76.2, "PBEsol": 62.4, "LDA": 75.0, "HSE06": 67.1}], "agreement": {"margin": 1.5, "all methods": {"on_each_member's_sign": {"agree": 3, "disagree": 0}, "on_each_pair's_order": {"agree": 3, "disagree": 0}}, "PBEsol against r²SCAN+rVV10": {"on_each_member's_sign": {"agree": 3, "disagree": 0}, "on_each_pair's_order": {"agree": 3, "disagree": 0}, "mean_difference": -11.2, "mean_absolute_difference_as_percent_of_the_mean_size": 19.0, "mean_absolute_difference_in_changes_between_members_as_percent_of_their_mean_size": 15.3}, "LDA against r²SCAN+rVV10": {"on_each_member's_sign": {"agree": 3, "disagree": 0}, "on_each_pair's_order": {"agree": 3, "disagree": 0}, "mean_difference": -0.7, "mean_absolute_difference_as_percent_of_the_mean_size": 1.2, "mean_absolute_difference_in_changes_between_members_as_percent_of_their_mean_size": 2.4}, "HSE06 against r²SCAN+rVV10": {"on_each_member's_sign": {"agree": 3, "disagree": 0}, "on_each_pair's_order": {"agree": 3, "disagree": 0}, "mean_difference": -9.1, "mean_absolute_difference_as_percent_of_the_mean_size": 15.4, "mean_absolute_difference_in_changes_between_members_as_percent_of_their_mean_size": 1.3}}}]}